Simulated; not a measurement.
{"formula": "PaSe5", "space_group": "Cmcm", "property": "orbital make-up of the electronic states", "method": {"name": "r²SCAN+rVV10, with Löwdin's projections of the states", "program": "our DFT code", "known_error": "In our tests on 61 crystals, our DFT code and VASP agreed within 0.05 eV on a centre and 1 point on a share nine times in ten, but another choice of orbitals often changes a share by 10 to 60% of itself, and typically moves a centre by 0.1 eV, or by 0.3 for an early metal's d and 0.7 for a metal's p."}, "notes": ["Our DFT code projects the states on free atoms' orbitals, made orthogonal by Löwdin's method, and our own script averages over energy, so counts and shares are approximate.", "A shell's centre is the mean energy of the middle 80% of its filled states, over all its element's atoms, and its marks are the means around their 10% and 90% points. Its count includes its share of the bonds, so a formally empty shell has one too.", "Energies are from the Fermi level, and states are counted down to −12 eV, or −17 for Pa 6d and Se 4p. A shell may have gaps between its marks, so its centre is a mean and needn't be a level. Weight in a distant band can pull a mark far out, and the centre too.", "In reality the 5f states of Pa are much changed by spin–orbit coupling and by correlation, which are left out, so their figures are only a rough guide.", "Densities of states are of both spins, and are converged to about 5%, except beside narrow peaks and in dips. Those at the Fermi level are averaged over about 0.1 eV, so beside a steep edge they take in its tail.", "The rest of the states lies in shells that aren't named, such as most elements' outer s, or in no orbital, as between the atoms. Most metals' empty p shells aren't projected on, so their neighbours' counts and shares take in part of that weight.", "The d shell of Pa is wide enough to take in part of the neighbours' states, so its weight in the filled states and at the Fermi level can be too high.", "These states are calculated without spin–orbit coupling, which would split Se 4p.", "The remaining notes are on the crystal's structure and ground state.", "Few compounds of Pa have been made, so a missing competing phase is likelier than usual."], "caution": "The crystal's structure or ground state is in some doubt; see the notes after the results.", "structure": {"cell": {"a": 4.125, "b": 13.104, "c": 13.386}, "sites": [["Pa", "4c", 0, 0.2079, 0.25], ["Se", "4c", 0, 0.8458, 0.25], ["Se", "8f", 0, 0.2826, 0.0382], ["Se", "8f", 0, 0.4212, 0.6614]], "relaxed_in": "r²SCAN+rVV10", "starting_structure": "a guess, made by putting other elements into a known structure and scaling its cell"}, "values": {"filled_shells": {"Pa 6d": {"electrons_per_atom": 2.8, "centre_eV": null, "lower_mark_eV": null, "upper_mark_eV": -1.9}, "Pa 5f": {"electrons_per_atom": 1.6, "centre_eV": -2.09, "lower_mark_eV": -3.6, "upper_mark_eV": -1.1}, "Se 4p": {"electrons_per_atom": 4.1, "centre_eV": -3.31, "lower_mark_eV": -5.9, "upper_mark_eV": -1.4}}, "states_at_the_fermi_level_per_eV_per_atom": 0.1, "mean_states_per_eV_per_atom_in_ranges_from_the_fermi_level": {"−1.5 to 0 eV": 0.28, "−0.3 to 0 eV": 0.1, "0 to 0.3 eV": 0.14, "0 to 1.5 eV": 1.58}, "shares_at_the_fermi_level_percent": {"Se 4p": 57, "Pa 5f": 30, "Pa 6d": 5, "the rest": 9}, "states_at_the_fermi_level_per_eV_per_atom_of_its_element": {"Pa 6d": 0.032, "Pa 5f": 0.19, "Se 4p": 0.071}}, "ground_state": {"method": "r²SCAN+rVV10", "program": "our DFT code", "energy_above_hull_meV_per_atom": 115, "magnetic_order": "none"}, "notes_on_the_results": {"notes": ["Part of Pa 6d lies far down, among the s bands, which pull its lower mark down to −13.4 eV, and can pull its centre too, which comes out at −4.77 eV, so neither is given as a value.", "Within 1.5 eV of the Fermi level the density of states, per eV and atom and averaged over about 0.1 eV, is highest (3.14) at +0.50 eV. It stays above half of that from +0.38 to +0.97 eV. Within 1.5 eV of the Fermi level it is lowest (0.098) at −0.20 eV.", "The remaining notes are on the crystal's structure and ground state.", "The crystal's relaxation moved far from the starting structure."]}, "run_times": {"this_property": ["Our DFT code, r²SCAN+rVV10 single point with density of states (12 atoms, 243 k-points, 1,445-point k-mesh for the density of states): 2.5 min on 16 vCPUs (Intel Xeon)."]}}